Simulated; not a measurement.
{"material": "Pbam Pb₃O₄(100) on Ia-3 Mg₃P₂(110)", "family": "junctions of semiconductors and insulators", "design": {"substrate": "Mg3P2", "film": "Pb3O4", "fit": 1}, "method": "One abrupt interface between two stoichiometric slabs in vacuum, at 0 K, with the film strained to the substrate. Indices are on the axes of each space group's standard setting. Each crystal was relaxed beforehand in r²SCAN+rVV10 in VASP. The learned potential PET-MAD ranked its faces and endings, and with D3 chose the arrangement, and but for magnetic metals and some other magnets set the film's thinning and inner displacements and each slab's far face, which DFT holds as they are. r²SCAN+rVV10 in our DFT code (PAW, 480 eV, dipole correction) relaxed up to 6 Å on each side of the interface, and the same atoms of each slab alone, for up to three pairs of endings. The values are those of the pair with the highest work of separation less the cost of its two cuts, which is the potential's less what the bare slabs gain in DFT. Band edges are those of the unstrained bulk crystals in HSE06, plus any spin–orbit shift from r²SCAN in VASP, lined up by the atoms' potentials in each slab's middle, and followed to the interface along any field there.", "check_against_measurements": {"summary": "The valence offsets were compared with published measurements on 103 pairs, whatever face was measured, and the conduction offsets on 40, many of them derived from measured gaps. They were 0.91 and 0.93 eV off (root mean square). Half of the valence offsets were within 0.38 eV, but 19 missed by over 1 eV, and the worst by 3.9 eV. Sorted afterwards, those with a face that is said to be made neutral by a partly filled plane, or with a warning of a field, did no better than predicting no change, and those with a gap of over 6 eV were about 1.2 eV off. The work and the dipole are unchecked. About a fifth of the library was added after this comparison: most of its magnets, ordered alloys and semimetals, every crystal of over 24 atoms, and those with Pr, Nd or a noble gas.", "properties": {"valence offset": {"bar": "missed, with a mean error in a change of 0.92 eV, against a bar of 0.35 and 1.76 for predicting no change", "least_change_taken_as_resolved": "0.95 eV"}, "conduction offset": {"bar": "missed, with a mean error in a change of 0.70 eV, against a bar of 0.35 and 1.42 for predicting no change", "least_change_taken_as_resolved": "0.95 eV"}}}, "warnings": ["Only those faces of Mg₃P₂ that have small cells were tried, so it may have one of lower energy.", "Nothing tests how far the two crystals would react in time, or whether this interface could be grown. Other faces, endings or oxygen contents can give very different values."], "caution": "Some of these results are doubtful; see the notes after them.", "substrate": {"formula": "Mg3P2", "space_group": "Ia-3", "lattice_lengths_A": [11.969, 11.969, 11.969], "face": "(110)", "cells_in_the_ending": 1, "outer_planes_before_relaxing": "Mg₃P₃, Mg₃P at 0.5 Å, Mg₄P₃ at 2.3 Å, Mg₂P at 2.5 Å", "on_the_relaxed_bare_face": "each element's outermost atom lies at a depth of 0.0 Å for P and 0.2 Å for Mg", "hse06_gap_eV": 2.23, "r2scan_rvv10_gap_without_spin_orbit_coupling_eV": 1.91, "spin_orbit_coupling_included": false, "bare_ionisation_energy_eV": 5.44, "bare_electron_affinity_eV": 3.21}, "film": {"formula": "Pb3O4", "space_group": "Pbam", "lattice_lengths_A": [6.808, 9.883, 3.439], "face": "(100)", "cells_in_the_ending": 1, "outer_planes_before_relaxing": "O₂, Pb₃ at 1.1 Å, O₂ at 2.2 Å", "on_the_relaxed_bare_face": "each element's outermost atom lies at a depth of 0.0 Å for O and 0.9 Å for Pb", "note": "The lattice lengths are the unstrained crystal's, and the bare levels the strained film's.", "hse06_gap_eV": 1.74, "r2scan_rvv10_gap_without_spin_orbit_coupling_eV": 1.23, "spin_orbit_coupling_included": true, "bare_ionisation_energy_eV": 6.49, "bare_electron_affinity_eV": 4.75}, "fit": "3 cells of Pb₃O₄(100) on 1 of Mg₃P₂(110), with [01-1] along [1-1-1], in 101.3 Å² and 247 atoms; the film is strained by +0.5% and −1.1% in the plane and +0.3% along its normal", "values": {"valence_offset_eV": -1.14, "conduction_offset_eV": -1.63, "work_of_separation_J_per_m2": 1.44, "shortest_distance_across_A": 1.69, "interface_dipole_eV": -0.09, "alignment": "staggered (type II), with the lower conduction edge in Pb₃O₄ and the higher valence edge in Mg₃P₂"}, "standard_errors": {"work_of_separation_J_per_m2": 0.02, "valence_offset_eV": 0.08, "conduction_offset_eV": 0.08, "interface_dipole_eV": 0.03, "shortest_distance_across_A": 0.01}, "definitions": {"valence_offset_eV": "The film's valence edge less the substrate's.", "conduction_offset_eV": "The film's conduction edge less the substrate's.", "work_of_separation_J_per_m2": "The energy to part the interface into two relaxed slabs, with the film still strained.", "shortest_distance_across_A": "The shortest distance between an atom of the substrate and one of the film.", "interface_dipole_eV": "How far joining raises the film's levels against the substrate's, from where a common vacuum level puts them.", "standard_errors": "Rough allowances for tied endings, a field in a slab, charge in r²SCAN's bands or a semimetal's gap on the k-mesh. They aren't statistical, and leave out the method's own error."}, "search": ["the learned potential PET-MAD, with D3's dispersion, relaxed 64 placings of 2 pairs of endings, and has a work of separation of 1.66 J/m² for this one", "Mg₃P₂ ends, before relaxing and in one cell of its face, in Mg₃P₃, Mg₃P at 0.5 Å, Mg₄P₃ at 2.3 Å, Mg₂P at 2.5 Å", "Pb₃O₄ ends, before relaxing and in one cell of its face, in O₂, Pb₃ at 1.1 Å, O₂ at 2.2 Å"], "other_endings": ["in the same DFT with Mg₃P₂ ending in Mg₄P₃, Mg₂P at 0.4 Å, Mg₃P₃ at 2.2 Å, Mg₃P at 2.5 Å, which ranks 0.03 J/m² behind: valence offset −0.98 eV, conduction offset −1.47 eV, dipole −0.03 eV and work of separation 1.41 J/m², with a bare ionisation energy of 5.54 eV for Mg₃P₂ and O–P nearest across (its joined cell's furthest atom, of O, moved 1.72 Å; less sure, for a rearranged joined cell and the start of a reaction or of mixing)", "another pair of endings ties with the first, in this ranking or in the potential's alone, so its values could have come first"], "bonding": "shortest distance across 1.69 Å (O–P, the film's atom first); contacts within 1.17 times their covalent radii and 0.7 Å of both atoms' shortest: O–P 2.0 per nm² at 1.69–1.77 Å, O–Mg 7.9 per nm² at 1.95–2.10 Å", "structure": {"cell_A": [[10.365, 0.0, 0.0], [-3.455, 9.772, 0.0], [0.0, 0.0, 57.6]], "symbols": "P Mg Mg Mg P P Mg Mg Mg P Mg Mg P Mg P P Mg P Mg Mg P Mg Mg Mg P P Mg Mg Mg P Mg Mg P Mg P P Mg P Mg Mg P Mg Mg Mg P P Mg Mg Mg P Mg Mg P Mg P P Mg P Mg Mg P Mg Mg Mg P P Mg Mg Mg P Mg Mg P Mg P P Mg P Mg Mg P Mg Mg Mg P P Mg Mg Mg P Mg Mg P Mg P P Mg P Mg Mg O O Pb Pb Pb O O O O Pb Pb Pb O O O O Pb Pb Pb O O O O Pb Pb Pb O O O O Pb Pb Pb O O O O Pb Pb Pb O O O O Pb Pb Pb O O O O Pb Pb Pb O O O O Pb Pb Pb O O O O Pb Pb Pb O O O O Pb Pb Pb O O O O Pb Pb Pb O O O O Pb Pb Pb O O O O Pb Pb Pb O O O O Pb Pb Pb O O O O Pb Pb Pb O O O O Pb Pb Pb O O O O Pb Pb Pb O O O O Pb Pb Pb O O O O Pb Pb Pb O O O O Pb Pb Pb O O", "substrate_atoms": 100, "positions_from_the_learned_potential_A": [[1.97, 6.04, 6.86], [6.28, 9.11, 7.25], [5.91, 1.08, 7.15], [4.4, 5.84, 7.25], [4.92, 3.38, 7.13], [-1.82, 8.32, 7.05], [7.32, 3.67, 7.61], [2.37, 3.72, 7.52], [-0.38, 6.37, 7.4], [8.39, 1.4, 7.29], [-0.86, 9.65, 8.89], [2.41, 7.29, 9.0], [5.07, 7.51, 9.0], [-0.62, 2.53, 9.17], [-1.61, 4.9, 9.22], [1.68, 9.75, 9.26], [7.6, 7.21, 9.2], [1.86, 2.28, 9.47], [4.47, 2.45, 9.51], [7.69, 0.14, 9.51], [-1.57, 8.42, 11.18], [7.55, 3.7, 11.23], [4.53, 6.31, 11.2], [-0.59, 6.02, 11.32], [1.91, 6.34, 11.37], [8.79, 1.45, 11.37], [2.39, 3.88, 11.46], [0.93, 8.78, 11.52], [0.95, 0.95, 11.52], [5.03, 3.8, 11.56], [4.42, 9.77, 13.2], [-2.63, 7.52, 13.25], [8.47, 5.0, 13.28], [4.28, 2.16, 13.42], [5.18, 7.33, 13.47], [1.73, 2.44, 13.47], [-0.83, 2.73, 13.53], [1.89, 9.66, 13.67], [2.63, 7.14, 13.7], [5.94, 4.89, 13.75], [8.8, 1.11, 15.39], [2.49, 3.9, 15.45], [-0.97, 5.87, 15.45], [1.06, 1.01, 15.51], [-1.89, 8.32, 15.59], [5.02, 3.43, 15.59], [0.61, 8.66, 15.67], [5.85, 8.37, 15.73], [6.3, 1.2, 15.73], [1.56, 6.22, 15.79], [6.08, 4.79, 17.43], [9.31, 2.41, 17.49], [1.56, 2.56, 17.51], [2.85, 7.46, 17.65], [5.18, -0.0, 17.71], [-1.73, 4.89, 17.71], [4.06, 2.31, 17.76], [5.35, 7.21, 17.91], [-2.4, 7.36, 17.93], [0.83, 4.98, 17.98], [5.35, 3.55, 19.62], [0.61, 8.57, 19.68], [1.06, 1.4, 19.69], [6.3, 1.11, 19.74], [8.8, 1.45, 19.82], [1.89, 6.34, 19.82], [5.85, 8.76, 19.91], [7.88, 3.9, 19.96], [4.42, 5.87, 19.96], [-1.89, 8.67, 20.02], [0.96, 4.91, 21.67], [4.28, 2.62, 21.7], [4.99, 0.11, 21.7], [7.73, 7.1, 21.96], [1.74, 2.46, 21.87], [5.18, 7.32, 21.92], [2.63, 7.63, 22.01], [-1.55, 4.81, 22.09], [-0.8, 2.28, 22.13], [2.48, 0.01, 22.32], [1.88, 6.01, 23.85], [5.89, 8.75, 23.97], [5.98, 0.93, 23.86], [4.5, 5.94, 24.03], [4.98, 3.44, 24.02], [-1.92, 8.38, 24.19], [7.46, 3.76, 24.02], [2.36, 3.52, 24.1], [-0.6, 6.21, 24.16], [8.49, 1.35, 24.13], [-0.8, 9.43, 26.58], [2.36, 7.15, 26.11], [4.9, 7.44, 26.01], [-0.81, 2.38, 26.23], [-1.65, 4.8, 25.98], [1.77, 9.69, 26.05], [7.31, 7.4, 26.39], [1.8, 2.14, 26.14], [4.37, 2.22, 26.11], [7.71, 0.11, 26.34], [1.0, 3.77, 50.74], [6.92, 7.69, 50.68], [2.97, 4.46, 49.68], [-0.47, 5.08, 49.82], [6.52, 5.71, 49.69], [1.34, 5.72, 48.69], [-1.92, 6.39, 48.63], [3.83, 4.77, 47.43], [5.88, 7.33, 47.33], [1.75, 4.04, 46.35], [4.09, 6.7, 46.32], [7.58, 6.09, 46.3], [2.29, 6.07, 45.32], [5.49, 5.35, 45.21], [0.89, 3.73, 44.02], [6.9, 7.7, 43.92], [2.95, 4.47, 42.97], [-0.52, 5.07, 42.91], [6.37, 5.68, 42.86], [1.27, 5.7, 41.9], [-1.92, 6.42, 41.8], [3.83, 4.78, 40.61], [5.88, 7.33, 40.51], [1.77, 4.05, 39.55], [4.09, 6.7, 39.5], [7.56, 6.09, 39.45], [2.29, 6.07, 38.49], [5.49, 5.35, 38.39], [0.89, 3.73, 37.2], [6.9, 7.7, 37.1], [2.95, 4.47, 36.14], [-0.52, 5.07, 36.09], [6.37, 5.68, 36.03], [1.27, 5.7, 35.08], [-1.92, 6.42, 34.97], [3.83, 4.78, 33.79], [5.88, 7.33, 33.68], [1.69, 4.06, 32.23], [4.1, 6.66, 32.69], [7.62, 6.1, 32.75], [2.34, 6.16, 31.57], [5.49, 5.31, 31.52], [1.34, 3.82, 29.95], [6.96, 7.58, 30.29], [3.07, 4.63, 28.75], [-0.38, 5.0, 28.77], [6.37, 5.51, 29.37], [1.83, 6.21, 27.77], [7.99, 5.73, 27.13], [2.15, 0.51, 50.74], [8.07, 4.43, 50.68], [4.12, 1.21, 49.68], [0.69, 1.82, 49.82], [7.67, 2.45, 49.69], [2.49, 2.46, 48.69], [-0.77, 3.14, 48.63], [4.99, 1.52, 47.43], [7.03, 4.07, 47.33], [2.9, 0.79, 46.35], [5.24, 3.44, 46.32], [8.73, 2.84, 46.3], [3.45, 2.81, 45.32], [6.64, 2.1, 45.21], [2.04, 0.48, 44.02], [8.05, 4.44, 43.92], [4.11, 1.21, 42.97], [0.63, 1.82, 42.91], [7.53, 2.42, 42.86], [2.42, 2.45, 41.9], [-0.77, 3.16, 41.8], [4.99, 1.52, 40.61], [7.03, 4.07, 40.51], [2.92, 0.79, 39.55], [5.24, 3.44, 39.5], [8.71, 2.84, 39.45], [3.45, 2.81, 38.49], [6.64, 2.1, 38.39], [2.04, 0.48, 37.2], [8.05, 4.44, 37.1], [4.11, 1.21, 36.14], [0.63, 1.82, 36.09], [7.53, 2.42, 36.03], [2.42, 2.45, 35.08], [-0.77, 3.16, 34.97], [4.99, 1.52, 33.79], [7.03, 4.07, 33.68], [2.85, 0.84, 33.06], [5.22, 3.46, 32.74], [8.71, 2.84, 32.65], [3.45, 2.73, 31.73], [6.56, 2.09, 31.58], [1.93, 0.49, 30.5], [8.11, 4.27, 30.01], [4.03, 1.25, 29.87], [0.55, 1.71, 29.07], [7.37, 2.24, 29.27], [2.9, 2.88, 27.29], [8.68, 1.27, 27.56], [-0.15, 7.03, 50.74], [9.22, 1.17, 50.68], [1.82, 7.72, 49.68], [-1.62, 8.34, 49.82], [5.36, 8.97, 49.69], [0.19, 8.98, 48.69], [-3.07, 9.65, 48.63], [2.68, 8.03, 47.43], [8.18, 0.81, 47.33], [0.6, 7.3, 46.35], [6.4, 0.18, 46.32], [6.43, 9.35, 46.3], [1.14, 9.33, 45.32], [4.34, 8.61, 45.21], [-0.26, 6.99, 44.02], [9.21, 1.19, 43.92], [1.8, 7.72, 42.97], [-1.67, 8.33, 42.91], [5.22, 8.93, 42.86], [0.12, 8.96, 41.9], [-3.07, 9.67, 41.8], [2.68, 8.04, 40.61], [8.18, 0.82, 40.51], [0.61, 7.3, 39.55], [6.39, 0.18, 39.5], [6.41, 9.35, 39.45], [1.14, 9.33, 38.49], [4.34, 8.61, 38.39], [-0.26, 6.99, 37.2], [9.21, 1.19, 37.1], [1.8, 7.72, 36.14], [-1.67, 8.33, 36.09], [5.22, 8.93, 36.03], [0.12, 8.96, 35.08], [-3.07, 9.67, 34.97], [2.68, 8.04, 33.79], [8.18, 0.82, 33.68], [0.69, 7.3, 32.8], [6.39, 0.19, 32.69], [6.44, 9.38, 32.72], [1.11, 9.43, 31.6], [4.32, 8.58, 31.56], [-0.15, 6.87, 30.16], [9.08, 1.14, 30.35], [1.82, 7.84, 29.36], [-1.57, 8.34, 29.52], [5.17, 8.85, 29.44], [0.14, 9.14, 28.48], [-2.38, 8.73, 27.63]], "relaxed_positions_A": [[1.97, 6.04, 6.86], [6.28, 9.11, 7.25], [5.91, 1.08, 7.15], [4.4, 5.84, 7.25], [4.92, 3.38, 7.13], [-1.82, 8.32, 7.05], [7.32, 3.67, 7.61], [2.37, 3.72, 7.52], [-0.38, 6.37, 7.4], [8.39, 1.4, 7.29], [-0.86, 9.65, 8.89], [2.41, 7.29, 9.0], [5.07, 7.51, 9.0], [-0.62, 2.53, 9.17], [-1.61, 4.9, 9.22], [1.68, 9.75, 9.26], [7.6, 7.21, 9.2], [1.86, 2.28, 9.47], [4.47, 2.45, 9.51], [7.69, 0.14, 9.51], [-1.57, 8.42, 11.18], [7.55, 3.7, 11.23], [4.53, 6.31, 11.2], [-0.59, 6.02, 11.32], [1.91, 6.34, 11.37], [8.79, 1.45, 11.37], [2.39, 3.88, 11.46], [0.93, 8.78, 11.52], [0.95, 0.95, 11.52], [5.03, 3.8, 11.56], [4.42, 9.77, 13.2], [-2.63, 7.52, 13.25], [8.47, 5.0, 13.28], [4.28, 2.16, 13.42], [5.18, 7.33, 13.47], [1.73, 2.44, 13.47], [-0.83, 2.73, 13.53], [1.89, 9.66, 13.67], [2.63, 7.14, 13.7], [5.94, 4.89, 13.75], [8.8, 1.11, 15.39], [2.49, 3.9, 15.45], [-0.97, 5.87, 15.45], [1.06, 1.01, 15.51], [-1.89, 8.32, 15.59], [5.02, 3.43, 15.59], [0.61, 8.66, 15.67], [5.85, 8.37, 15.73], [6.3, 1.2, 15.73], [1.56, 6.22, 15.79], [6.08, 4.79, 17.43], [9.31, 2.41, 17.49], [1.56, 2.56, 17.51], [2.85, 7.46, 17.65], [5.18, 0.0, 17.71], [-1.73, 4.89, 17.71], [4.06, 2.31, 17.76], [5.35, 7.21, 17.91], [-2.4, 7.36, 17.93], [0.83, 4.98, 17.98], [5.35, 3.55, 19.62], [0.61, 8.57, 19.68], [1.06, 1.4, 19.69], [6.3, 1.11, 19.74], [8.8, 1.45, 19.82], [1.89, 6.34, 19.82], [5.85, 8.76, 19.91], [7.88, 3.9, 19.96], [4.42, 5.87, 19.96], [-1.89, 8.67, 20.02], [0.94, 4.91, 21.66], [4.26, 2.62, 21.69], [5.0, 0.11, 21.73], [7.74, 7.08, 21.95], [1.72, 2.45, 21.9], [5.18, 7.32, 21.95], [2.62, 7.62, 22.01], [-1.58, 4.79, 22.14], [-0.81, 2.28, 22.12], [2.48, 0.0, 22.32], [1.86, 6.0, 23.86], [5.92, 8.75, 23.96], [5.98, 0.92, 23.88], [4.48, 5.92, 24.02], [4.97, 3.43, 24.02], [-1.88, 8.36, 24.25], [7.44, 3.77, 24.08], [2.34, 3.5, 24.12], [-0.64, 6.12, 24.23], [8.52, 1.37, 24.18], [-0.85, 9.48, 26.56], [2.33, 7.17, 26.06], [4.88, 7.39, 26.06], [-0.79, 2.4, 26.27], [-1.76, 4.77, 26.14], [1.8, 9.72, 26.15], [7.3, 7.47, 26.39], [1.84, 2.19, 26.26], [4.39, 2.26, 26.14], [7.74, 0.1, 26.3], [1.01, 3.76, 50.7], [6.93, 7.68, 50.65], [2.97, 4.46, 49.65], [-0.46, 5.07, 49.78], [6.52, 5.7, 49.65], [1.35, 5.72, 48.65], [-1.92, 6.39, 48.59], [3.84, 4.77, 47.4], [5.88, 7.32, 47.3], [1.76, 4.04, 46.31], [4.1, 6.69, 46.28], [7.58, 6.09, 46.26], [2.3, 6.06, 45.28], [5.5, 5.35, 45.18], [0.89, 3.73, 43.99], [6.91, 7.7, 43.89], [2.96, 4.46, 42.93], [-0.51, 5.07, 42.88], [6.38, 5.67, 42.82], [1.28, 5.7, 41.87], [-1.92, 6.41, 41.76], [3.84, 4.78, 40.58], [5.88, 7.33, 40.47], [1.77, 4.04, 39.51], [4.09, 6.69, 39.47], [7.56, 6.09, 39.41], [2.3, 6.06, 38.45], [5.5, 5.35, 38.35], [0.89, 3.73, 37.16], [6.91, 7.7, 37.06], [2.96, 4.46, 36.1], [-0.51, 5.07, 36.05], [6.38, 5.67, 36.0], [1.28, 5.7, 35.04], [-1.92, 6.41, 34.94], [3.84, 4.78, 33.75], [5.88, 7.33, 33.65], [1.69, 4.06, 32.18], [4.1, 6.66, 32.65], [7.57, 6.09, 32.64], [2.37, 6.15, 31.52], [5.52, 5.32, 31.52], [1.34, 3.86, 29.92], [6.99, 7.5, 30.26], [3.09, 4.74, 28.78], [-0.34, 5.08, 28.74], [6.44, 5.46, 29.25], [1.8, 6.27, 27.76], [7.99, 5.86, 27.27], [2.16, 0.5, 50.7], [8.08, 4.42, 50.65], [4.12, 1.2, 49.65], [0.69, 1.82, 49.78], [7.67, 2.45, 49.65], [2.5, 2.46, 48.65], [-0.76, 3.13, 48.59], [4.99, 1.51, 47.4], [7.03, 4.07, 47.3], [2.91, 0.78, 46.31], [5.25, 3.43, 46.28], [8.74, 2.83, 46.26], [3.45, 2.8, 45.28], [6.65, 2.09, 45.18], [2.04, 0.47, 43.99], [8.06, 4.44, 43.89], [4.11, 1.2, 42.93], [0.64, 1.81, 42.88], [7.53, 2.41, 42.82], [2.43, 2.44, 41.87], [-0.77, 3.15, 41.76], [4.99, 1.52, 40.58], [7.04, 4.07, 40.47], [2.92, 0.78, 39.51], [5.24, 3.44, 39.47], [8.71, 2.83, 39.41], [3.45, 2.8, 38.45], [6.65, 2.09, 38.35], [2.04, 0.47, 37.16], [8.06, 4.44, 37.06], [4.11, 1.2, 36.1], [0.64, 1.81, 36.05], [7.53, 2.41, 36.0], [2.43, 2.44, 35.04], [-0.77, 3.15, 34.94], [4.99, 1.52, 33.75], [7.04, 4.07, 33.65], [2.87, 0.82, 32.96], [5.22, 3.45, 32.7], [8.68, 2.82, 32.49], [3.46, 2.73, 31.69], [6.59, 2.09, 31.57], [1.96, 0.48, 30.5], [8.15, 4.19, 29.99], [3.99, 1.29, 29.76], [0.55, 1.72, 29.05], [7.39, 2.19, 29.21], [2.98, 2.92, 27.4], [8.75, 1.19, 27.58], [-0.15, 7.02, 50.7], [9.23, 1.17, 50.65], [1.82, 7.72, 49.65], [-1.61, 8.33, 49.78], [5.37, 8.96, 49.65], [0.19, 8.97, 48.65], [-3.07, 9.64, 48.59], [2.69, 8.03, 47.4], [8.18, 0.81, 47.3], [0.61, 7.3, 46.31], [6.4, 0.18, 46.28], [6.43, 9.35, 46.26], [1.15, 9.32, 45.28], [4.34, 8.61, 45.18], [-0.26, 6.98, 43.99], [9.21, 1.18, 43.89], [1.81, 7.72, 42.93], [-1.67, 8.33, 42.88], [5.23, 8.93, 42.82], [0.13, 8.96, 41.87], [-3.07, 9.67, 41.76], [2.69, 8.03, 40.58], [8.19, 0.81, 40.47], [0.62, 7.3, 39.51], [6.4, 0.18, 39.47], [6.41, 9.34, 39.41], [1.15, 9.32, 38.45], [4.34, 8.61, 38.35], [-0.26, 6.98, 37.16], [9.21, 1.18, 37.06], [1.81, 7.72, 36.1], [-1.67, 8.33, 36.05], [5.23, 8.93, 36.0], [0.13, 8.96, 35.04], [-3.07, 9.67, 34.94], [2.69, 8.03, 33.75], [8.19, 0.81, 33.65], [0.67, 7.3, 32.61], [6.4, 0.17, 32.65], [6.39, 9.37, 32.59], [1.12, 9.44, 31.59], [4.35, 8.58, 31.54], [-0.06, 6.97, 30.22], [9.07, 1.1, 30.35], [1.86, 7.99, 29.2], [-1.56, 8.32, 29.5], [5.25, 8.83, 29.27], [0.08, 9.15, 28.41], [-2.5, 8.83, 27.68]], "largest_force_eV_per_A": 0.038}, "notes_on_the_results": {"warnings": ["The joined cell has rearranged, moving an atom of O in Pb₃O₄ by 2.2 Å, and another search could end elsewhere.", "The crystals have begun to react or mix, and the values include that. These atoms have lost at least half of their shortest bonds to their own crystal, and are bonded to the other: 1 O of Pb₃O₄ (from Pb to P) and 1 O of Pb₃O₄ (from Pb to Mg)."]}, "run_times": ["structure search with the learned potential PET-MAD and D3 (247 atoms): 670 s on 16 vCPUs (AMD EPYC).", "r²SCAN+rVV10 potentials and edges of a bulk crystal in our DFT code, 2 runs (14 to 40 atoms): 8 to 16 s each on 16 vCPUs (AMD EPYC, Intel Xeon).", "HSE06 band edges of a bulk crystal in our DFT code, 2 runs (14 to 40 atoms): 11 to 53 s each on 16 vCPUs (Intel Xeon).", "r²SCAN+rVV10 relaxation of a slab in our DFT code, 5 runs (100 to 247 atoms): 88 to 1,114 s each on 16 vCPUs (AMD EPYC, Intel Xeon).", "r²SCAN+rVV10 single point of a slab in our DFT code, 5 runs (100 to 247 atoms): 30 to 253 s each on 16 vCPUs (AMD EPYC)."]}